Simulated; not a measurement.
{"formula": "KRa4F10", "space_group": "I4/m", "property": "Bader charges", "method": {"name": "r²SCAN, with Bader's analysis of the density", "program": "our DFT code", "known_error": "In our tests on over 100 crystals, our DFT code's and VASP's mean charges of an element differed by 0.01 e in the median, and by about 0.3 e at most, in perchlorates, where our DFT code's match a calculation with all the electrons."}, "notes": ["Sites are numbered by element in the order of the structure's list, and are given only where an element's atoms differ by 0.05 e or more.", "A Bader charge is not an oxidation state: in a salt it's usually smaller, and in an alloy it also counts how the atoms share the space.", "Our own script averages the atoms' charges, and gives any maximum of the density on a bond between two like atoms of a non-metal or metalloid to those atoms.", "Electrons between the atoms, as in an electride, count as an atom's unless the density has a maximum there.", "The values leave out spin–orbit coupling.", "The remaining notes are on the crystal's structure and ground state.", "Nearly all the compounds of Ra from which the hull is built are copies of like elements' compounds, so a missing competing phase is likelier than usual.", "r²SCAN can give a metal moments that are too large, or that the real one lacks, and can choose the wrong order."], "caution": "The crystal's structure or ground state is in some doubt; see the notes after the results.", "values": {"mean_charges_e": {"K": 0.9, "Ra": 1.77, "F": -0.8}, "charges_of_unlike_sites_e": {"F1": -0.85, "F2": -0.79}, "mean_basin_volumes_Å3": {"K": 20.1, "Ra": 27.9, "F": 17.3}}, "structure": {"cell": {"a": 10.05, "c": 6.359}, "sites": [["K", "2a", 0, 0, 0], ["Ra", "8h", 0.2008, 0.3984, 0], ["F", "4d", 0, 0.5, 0.25], ["F", "16i", 0.0993, 0.2057, 0.2537]], "relaxed_in": "r²SCAN", "starting_structure": "a guess, made by putting other elements into another crystal's structure, with its cell estimated from like compounds, by learned potentials and a fit to DFT's volumes"}, "ground_state": {"method": "r²SCAN", "program": "our DFT code", "energy_above_hull_meV_per_atom": 52, "magnetic_order": "ferromagnetic", "kind_of_order_is_decided_in_this_method": false}, "notes_on_the_results": {"notes": ["The basins leave out 5% of the cell, where the density is under 0.001 electrons per bohr³.", "The remaining notes are on the crystal's structure and ground state.", "The magnetic order is undecided, since a rougher run with opposed spins, which are slight within the atomic spheres, ended near or below parallel spins and wasn't followed up.", "The ground state's Fermi level lies less than 0.1 eV below a gap of about 6.8 eV, with 1 hole between them for every 15 atoms. The crystal's carriers and moments are those of holes in its anions' p bands. A functional without exact exchange spreads such holes too far, and so can a hybrid on the same symmetric structure. A real crystal would probably trap them, on single anions or in bonds between two, and not be a magnetic metal."]}, "run_times": {"this_property": ["Our DFT code, r²SCAN single point with Bader charges (15 atoms, 320 k-points, spin-polarised): 60 s on 16 vCPUs (Intel Xeon)."]}}